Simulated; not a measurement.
{"material": "amorphous Si₉₄Ti₆ oxynitride with 33% N", "family": "silicate, aluminate and oxynitride glasses", "design": {"Al": 0, "Mg": 0, "Sr": 0, "La": 0, "Y": 0, "Sc": 0, "Ta": 0, "Ti": 6, "nitrogen": 33}, "nominal_atomic_percent": {"Si": 34.6, "Ti": 2.21, "O": 42.34, "N": 20.85}, "method": "One small cell of this glass, which a learned potential quenched from the melt. r²SCAN in the DFT code relaxed the atoms without spin, in a cell whose volume the potential had set, and HSE06 was run on the result. A gap lies between a cell's highest filled and lowest empty levels at Γ, so tail and defect states count. The formation energy is from the elements' crystals and O₂ and N₂ molecules, with no correction. The quench is many orders of magnitude faster than any real melt's, and the glass has no hydrogen or pores, so a deposited film may be denser or lighter. This composition may crystallise, unmix or lose nitrogen when it is really melted.", "check_against_measurements": "None of these values has been checked against measurements.", "atoms_in_the_cell": {"N": 16, "O": 34, "Si": 27, "Ti": 2}, "shows_crystalline_order": false, "formation_energy_ev_per_atom": -2.251, "r2scan_gap_ev": 3.047, "hse06_gap_ev": 4.272, "relaxation": {"converged": true, "steps": 6, "energy_change_ev": -0.093, "largest_force_left_ev_per_angstrom": 0.036}, "structure_from_the_learned_potential": {"cubic_cell_side_angstrom": 10.065, "positions_angstrom": {"N": [[7.61, 9.039, 7.026], [2.977, 2.415, 2.228], [5.142, 9.734, 3.908], [6.315, 9.712, 8.982], [9.425, 3.623, 0.221], [4.064, 3.212, 4.864], [1.32, 2.885, 4.792], [1.27, 7.465, 0.338], [9.072, 6.128, 1.278], [5.952, 2.135, 3.311], [0.499, 4.039, 2.762], [6.544, 4.536, 4.68], [2.986, 0.796, 5.79], [9.945, 2.917, 7.971], [0.622, 7.403, 3.094], [5.116, 4.782, 7.163]], "O": [[6.417, 6.92, 8.585], [9.929, 5.763, 8.713], [4.163, 8.788, 6.369], [9.022, 8.839, 1.877], [8.699, 7.977, 9.348], [5.675, 0.877, 6.359], [8.236, 2.415, 4.752], [4.181, 1.13, 10.054], [7.642, 4.568, 8.266], [7.696, 1.688, 7.494], [1.677, 2.03, 9.943], [5.117, 7.177, 2.674], [0.372, 1.189, 2.551], [5.422, 9.415, 1.434], [1.32, 5.793, 5.068], [8.042, 6.778, 3.672], [1.987, 8.395, 5.14], [1.857, 8.781, 7.72], [9.157, 4.803, 5.067], [9.467, 0.864, 0.158], [7.707, 9.752, 4.462], [4.752, 4.419, 2.519], [7.734, 0.828, 2.234], [7.922, 3.939, 2.498], [2.967, 5.86, 8.407], [9.702, 0.388, 6.051], [2.806, 6.106, 2.261], [3.749, 3.632, 9.597], [9.556, 7.887, 5.488], [2.969, 8.673, 2.311], [4.196, 5.84, 4.674], [2.827, 3.369, 7.153], [7.323, 6.314, 6.308], [3.914, 8.541, 9.596]], "Si": [[3.665, 4.397, 8.129], [7.785, 5.697, 4.887], [8.649, 9.235, 5.707], [4.943, 9.754, 9.985], [6.66, 0.533, 3.457], [4.581, 8.721, 2.637], [9.082, 7.332, 2.517], [0.102, 2.223, 9.596], [9.248, 4.435, 1.696], [1.317, 2.496, 2.984], [9.756, 6.863, 9.929], [2.562, 9.26, 6.355], [2.762, 2.525, 5.741], [4.588, 0.057, 5.498], [4.974, 4.586, 5.416], [6.747, 0.397, 7.488], [6.583, 5.619, 7.605], [0.578, 4.455, 4.457], [9.204, 0.398, 1.717], [4.22, 5.87, 3.034], [9.184, 4.298, 8.712], [7.196, 3.231, 3.774], [4.401, 2.934, 3.183], [1.905, 7.444, 1.966], [3.174, 2.345, 0.414], [7.316, 8.298, 8.547], [0.854, 7.344, 4.759]], "Ti": [[9.104, 2.071, 6.394], [2.547, 7.572, 8.95]]}}, "structure_relaxed_by_dft": {"cubic_cell_side_angstrom": 10.065, "positions_angstrom": {"N": [[7.629, 9.028, 7.031], [2.995, 2.42, 2.226], [5.145, 9.749, 3.907], [6.289, 9.68, 8.963], [9.403, 3.634, 0.229], [4.071, 3.2, 4.867], [1.335, 2.904, 4.769], [1.291, 7.449, 0.341], [9.063, 6.149, 1.268], [5.968, 2.147, 3.324], [0.5, 4.067, 2.759], [6.547, 4.531, 4.688], [2.995, 0.803, 5.825], [9.929, 2.91, 7.983], [0.623, 7.383, 3.092], [5.116, 4.774, 7.171]], "O": [[6.433, 6.905, 8.583], [9.941, 5.769, 8.723], [4.142, 8.768, 6.334], [9.028, 8.852, 1.877], [8.718, 7.989, 9.337], [5.665, 0.855, 6.364], [8.234, 2.414, 4.757], [4.13, 1.085, 10.032], [7.668, 4.566, 8.21], [7.705, 1.654, 7.48], [1.651, 2.05, 9.98], [5.126, 7.18, 2.705], [0.353, 1.235, 2.53], [5.418, 9.397, 1.424], [1.34, 5.802, 5.077], [8.03, 6.795, 3.662], [1.966, 8.425, 5.112], [1.851, 8.745, 7.715], [9.158, 4.834, 5.056], [9.435, 0.872, 0.15], [7.721, 9.768, 4.47], [4.767, 4.421, 2.532], [7.723, 0.837, 2.228], [7.927, 3.969, 2.518], [2.981, 5.841, 8.43], [9.696, 0.401, 6.075], [2.816, 6.097, 2.296], [3.757, 3.6, 9.592], [9.553, 7.884, 5.478], [2.978, 8.665, 2.317], [4.205, 5.827, 4.687], [2.795, 3.382, 7.148], [7.299, 6.336, 6.288], [3.912, 8.501, 9.598]], "Si": [[3.66, 4.384, 8.13], [7.774, 5.706, 4.876], [8.656, 9.229, 5.71], [4.93, 9.733, 9.983], [6.67, 0.553, 3.47], [4.587, 8.718, 2.647], [9.084, 7.34, 2.516], [0.081, 2.237, 9.608], [9.242, 4.454, 1.697], [1.316, 2.521, 2.974], [9.764, 6.871, 9.927], [2.557, 9.252, 6.354], [2.761, 2.53, 5.738], [4.581, 0.045, 5.497], [4.979, 4.574, 5.429], [6.742, 0.366, 7.475], [6.592, 5.62, 7.588], [0.586, 4.478, 4.45], [9.195, 0.418, 1.711], [4.236, 5.868, 3.052], [9.195, 4.303, 8.715], [7.209, 3.243, 3.78], [4.415, 2.939, 3.184], [1.923, 7.429, 1.973], [3.161, 2.326, 0.412], [7.323, 8.284, 8.542], [0.858, 7.344, 4.758]], "Ti": [[9.09, 2.07, 6.396], [2.556, 7.557, 8.944]]}}, "run_times": ["a learned potential's quench at 7 K/ps in LAMMPS, 4 melts to a run, 4 runs (402 atoms): 3,891 to 4,001 s each on 4 vCPUs (AMD EPYC).", "a learned potential's quench of 6 small cells in LAMMPS (79 atoms): 205 s on 4 vCPUs (AMD EPYC).", "r²SCAN relaxation, 6 runs (76 to 84 atoms): 28 to 58 s each on 16 vCPUs (Intel Xeon).", "r²SCAN single point, 6 runs (76 to 84 atoms): 8 to 17 s each on 16 vCPUs (Intel Xeon).", "HSE06 single point, 6 runs (76 to 84 atoms): 18 to 40 s each on 16 vCPUs (Intel Xeon)."]}